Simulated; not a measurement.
{"reaction": "Ir(C2H4)2Cp + HI → Ir(C2H4)2I + CpH", "what": "Protolysis in the gas: the I of HI takes the place of Cp on Ir, and that leaves with its H.", "abbreviations": {"CpH": "cyclopentadiene, C5H6", "Cp": "cyclopentadienyl, C5H5"}, "about": "One reaction of two uncharged molecules in the gas. The first is a precursor for atomic layer or chemical vapour deposition, a fragment of one or the product of its earlier exchanges, and the other a co-reactant, etchant, by-product or radical that it may meet. Such reactions run where doses overlap, and are only analogues of those on a surface. The reaction was listed by rule, so the same pair may react faster in another way, and its molecules may never have been made. Each is taken as a monomer, though some, such as BH3 and many of Al's, dimerise. Formulas show which atoms are joined, and no multiple bonds.", "method": {"program": "PySCF 2.15.1, in Gaussian basis sets with density fitting. Elements beyond Kr have scalar-relativistic core potentials, and lighter ones no relativity.", "search": "The learned potential OrbMol-v2 searched each molecule's shapes, conformers and spins. It sought the path from random guesses with the bonds half made, and by drawing the free molecules together, and followed each saddle down on both sides. Isomers of one complex are taken to interconvert freely.", "structures": "The lowest few forms of each molecule and the lowest path's saddles were relaxed in ωB97X-D3(BJ), in def2-TZVP with def2-SVP on C and H. So were that path's intermediates, and the reactants' complex and the deepest one where the potential binds them by over 34 kJ/mol, in one whole spin. That functional also gave the harmonic vibrations (by finite differences), the dipoles, the Mayer bond orders and the Hirshfeld charges, whose free atoms are spherical, spin-restricted Hartree–Fock ones.", "energies": "Single points on those structures in def2-TZVPD, with no counterpoise correction. ωB97M-V is the main method, and each molecule has the spin that is lowest in it. Open shells are unrestricted, and so is a singlet saddle, pair's complex or molecule with a partly filled d shell, where ωB97X-D3(BJ) finds that lower. Those states were tested for stability only in that functional, from which the others start. The d⁰ molecules of Cr, Ru and Os were tested too, unless a doubt says otherwise, but are taken as open shells only where all four functionals prefer that by 8 kJ/mol or more, since exact exchange favours it. Other singlet molecules are restricted and untested. r²SCAN has no exact exchange, and usually puts barriers too low. Spin–orbit coupling is left out, but for the levels of free O, OH and halogen atoms, which are from separate first-order PBE0 runs in our DFT code.", "thermal_terms": "Ideal gases at 1 bar, of rigid rotors with unscaled harmonic vibrations, each in one conformer. The entropy of modes under about 100 cm⁻¹ is damped by Grimme's formula. All the methods share these terms.", "rates": "Transition-state theory from the free reactants over each saddle, with Eckart's tunnelling. That is in series with their meeting, as hard spheres 5 Å across, and with the products' parting, by detailed balance with such a meeting (or for a single product, with its falling apart at kT/h). They're forward rates, in the limit of high pressure, with any complex in a steady state. An error of 10 kJ/mol changes one eightfold at 300 °C. The shared entropies' error can be tenfold too, and isn't in the spread."}, "known_errors": ["Against measurements on small molecules, ωB97M-V missed three of our five marks. Its reaction enthalpies are off by 7 kJ/mol on average (8%) in 27 cases with no transition metal, which passed, and by 20 (24%) in 14 with one, which missed. Its 16 rates of abstraction are off threefold on average, which passed. Its 12 other rates are off twentyfold, and their changes between like cases by 106%, which missed. The worst are its only two of transition metals: Ti(NMe2)4 with NH3 is ten million times too slow, for no known reason, and Fe(CO)4 with H2, which changes spin, 20,000 times too fast. Its 20 activation energies are off by 7 kJ/mol (42%), which missed. In that order CCSD(T), which lacks that Ti case, is off by 6%, 16%, elevenfold, eightfold and 21%. Four more cases have no calculated rate. Nearly all the rates are of silanes and germanes, and none is of Mo, W, Ru, Rh or Ir, nor of an exchange between centres, a silylation, an addition to an oxo or a transfer of O.", "In 47 random cases with a rate, most of them small, a separate search from other random starts gave one over ten times higher in 1 (2%), by 300,000 times, and over ten times lower in 2.", "DFT refines only the potential's lowest saddle for a stage, unless that fails. "], "molecules": {"Ir(C2H4)2Cp": {"spin": "singlet", "reacting_bonds": ["Ir–C 2.19 Å, order 0.46; summed over that group's 5 donor atoms, 1.98"], "charges_e": ["Ir +0.20"], "dipole_D": 1.51, "symmetry_number": 1}, "HI": {"spin": "singlet", "reacting_bonds": ["H–I 1.61 Å, order 0.99"], "dipole_D": 0.51, "symmetry_number": 1}, "Ir(C2H4)2I": {"spin": "singlet", "reacting_bonds": ["Ir–I 2.57 Å, order 0.88"], "charges_e": ["Ir +0.21"], "dipole_D": 4.08, "symmetry_number": 1}, "CpH": {"spin": "singlet", "reacting_bonds": ["H–C 1.11 Å, order 0.92"], "dipole_D": 0.49, "symmetry_number": 2}}, "reaction_enthalpy_at_298_K_kJ_mol": {"ωB97M-V": 102.3, "PW6B95-D3(BJ)": 90.4, "PBE0-D3(BJ)": 90.0, "r²SCAN-D4": 82.9, "range": "19.4 kJ/mol, 21% of their mean size", "signs": "agree"}, "of_which_zero_point_kJ_mol": 7.8, "reaction_entropy_at_298_K_J_mol_K": 40.2, "ωB97M-V_reaction_free_energy_at_1_bar_kJ_mol": {"100 °C": 87.4, "200 °C": 83.7, "300 °C": 80.3, "400 °C": 77.0}, "paths": [{"whole_spin": "singlet", "tries": 256, "path": "The lowest found. A lower one may exist.", "stages": [{"saddle_between": "the reactants' complex and the products' complex, by descents in DFT", "imaginary_mode_cm-1": "76i", "enthalpy_over_the_free_reactants_at_298_K_kJ_mol": {"ωB97M-V": 98.2, "PW6B95-D3(BJ)": 91.2, "PBE0-D3(BJ)": 87.9, "r²SCAN-D4": 84.7, "range": "13.5 kJ/mol, 15% of their mean size", "signs": "agree"}, "of_which_zero_point_kJ_mol": 11.7, "entropy_at_298_K_J_mol_K": -158.5, "parting": ["Ir–C 2.21 Å, order 0.48; summed over that group's 5 donor atoms, 1.95", "H–I 2.75 Å, order 0.10"], "forming": ["Ir–I 4.17 Å, order 0.08", "H–C 1.19 Å, order 0.73"], "other_bonds_between_the_two": ["Ir–H 2.11 Å, order 0.16"], "charge_on_the_first_reactants_atoms_e": 0.6, "structure_Å": "Ir 0.00 0.00 0.00; C 0.93 -1.89 0.53; H 1.24 -1.84 1.58; H 1.72 -2.16 -0.19; C -0.42 -2.10 0.24; H -1.13 -2.17 1.07; H -0.71 -2.55 -0.71; C 0.32 -0.43 -2.02; H 0.67 -1.45 -2.20; H 0.93 0.33 -2.52; C -1.08 -0.19 -1.80; H -1.79 -1.02 -1.83; H -1.50 0.77 -2.12; C 0.61 0.89 1.96; H 0.75 0.26 2.84; C 1.57 1.28 1.00; H 2.63 1.03 1.02; C 0.90 2.06 -0.01; H 1.37 2.49 -0.90; C -0.47 2.13 0.32; H -1.22 2.65 -0.27; C -0.72 1.47 1.63; H -1.32 1.93 2.43; I -1.75 -1.19 3.59; H -1.42 0.52 1.47"}], "lowest_complexes_found": [{"what": "the products' complex", "enthalpy_over_the_free_reactants_at_298_K_kJ_mol": {"ωB97M-V": -42.9, "PW6B95-D3(BJ)": -42.5, "PBE0-D3(BJ)": -50.0, "r²SCAN-D4": -46.2, "range": "7.5 kJ/mol, 17% of their mean size", "signs": "agree"}, "entropy_at_298_K_J_mol_K": -164.1, "parting": ["Ir–C 2.16 Å, order 0.47; summed over that group's 5 donor atoms, 2.27", "H–I 2.78 Å, order 0.00"], "forming": ["Ir–I 2.69 Å, order 0.73", "H–C 1.10 Å, order 0.95"], "charge_on_the_first_reactants_atoms_e": 0.22}, {"what": "the reactants' complex", "enthalpy_over_the_free_reactants_at_298_K_kJ_mol": {"ωB97M-V": -26.9, "PW6B95-D3(BJ)": -27.6, "PBE0-D3(BJ)": -32.7, "r²SCAN-D4": -31.1, "range": "5.8 kJ/mol, 20% of their mean size", "signs": "agree"}, "entropy_at_298_K_J_mol_K": -143.4, "parting": ["Ir–C 2.21 Å, order 0.44; summed over that group's 5 donor atoms, 1.98", "H–I 1.64 Å, order 0.86"], "forming": ["Ir–I 4.11 Å, order 0.03", "H–C 2.80 Å, order 0.00"], "charge_on_the_first_reactants_atoms_e": 0.07}]}], "rates": {"°C": [100, 200, 300, 400], "log10_rate_constant_cm3_per_molecule_and_s": {"ωB97M-V": [-28.5, -25.4, -23.4, -22.0], "PW6B95-D3(BJ)": [-27.5, -24.6, -22.8, -21.4], "PBE0-D3(BJ)": [-27.0, -24.3, -22.5, -21.2], "r²SCAN-D4": [-26.6, -23.9, -22.2, -20.9], "range": [1.9, 1.5, 1.2, 1.1]}, "ωB97M-V_log10_chance_per_collision": [-18.8, -15.8, -13.9, -12.5], "ωB97M-V_limited_at_300_°C_by": "a saddle", "ωB97M-V_tunnelling_factor_at_the_highest_saddle": [1.0, 1.0, 1.0, 1.0]}, "run_times": ["search over shapes, conformers and spins, with the learned potential OrbMol-v2, 4 runs (2 to 23 atoms): 7 to 173 s each on 4 vCPUs (AMD EPYC, Intel Xeon).", "ωB97X-D3(BJ) relaxations and vibrations, and single points in four functionals, in PySCF, 2 runs (14 to 23 atoms): 903 to 2,157 s each on 8 vCPUs (AMD EPYC).", "ωB97X-D3(BJ) relaxations and vibrations, and single points in four functionals, in PySCF, 2 runs (2 to 11 atoms): 11 to 154 s each on 4 vCPUs (AMD EPYC).", "search for a reaction's path, with the learned potential OrbMol-v2, 2 runs (25 atoms): 2,117 to 2,591 s each on 16 vCPUs (AMD EPYC).", "ωB97X-D3(BJ) saddle search and vibrations, and single points in four functionals, in PySCF (25 atoms): 8,963 s on 8 vCPUs (AMD EPYC).", "ωB97X-D3(BJ) relaxation of a complex, its vibrations, and single points in four functionals, in PySCF, 2 runs (25 atoms): 4,032 to 5,241 s each on 8 vCPUs (AMD EPYC, Intel Xeon)."]}